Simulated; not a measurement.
{"property": "local vibrational modes of a defect", "host": "monoclinic HfO₂", "formula": "HfO2", "defect": "N on a site of O", "symbol": "N_O", "charge": "-1", "space_group_of_the_host": "P2_1/c", "series": ["Local modes of an atom on a site of O in monoclinic HfO₂", "Local modes of N_O in monoclinic HfO₂, by charge", "Local modes of N_O(-1) across hosts"], "method": "Every value is calculated by DFT, and not measured, in the plane-wave PAW program VASP 6.6.1, and is in the meta-GGA r²SCAN unless it's under another method's name. The cell has 96 sites, on the lattice of r²SCAN in our DFT code, with one mean-value k-point, a cutoff of 500 eV and the PAW files Hf_sv_GW, N_GW_new and O_GW_new. Its charge has a uniform background, and its forces no correction for that. Each run began with a rough one in PBEsol, from neutral atoms, whose mismatch in charge can set off a BRMIX warning there. The form and spin that it starts from were the lowest at this charge in HSE06, in a search of many sites, shapes and spins in our DFT code, on an earlier build, in which this charge is stable for some Fermi levels. That leaves out states whose carrier spreads into the host's bands. Such a search misses a lower form in about 4% of cases. r²SCAN relaxed that start, and moved the light atom (N#1) by ±0.02 Å along three axes. The other force constants began as the perfect supercell's in r²SCAN, with guessed springs for new bonds. Those that a local mode needs were then calculated, by further moves along it, until at least 95% of it lay along calculated moves. That analysis is by our own code. To compare methods, the screened hybrid HSE06 and the GGAs PBEsol and RPBE were each set to relax the defect in that cell, and to move one light atom there along its stiffest axis. All keep that one lattice. Each method's own would change its values. There is no dispersion term, spin–orbit coupling, temperature or zero-point expansion of the lattice.", "lab_check": "For modes of heavier atoms, r²SCAN passed a check against 45 measured lines in semiconductors, with none in an oxide. It found no mode for one. Its harmonic values of the rest were 2.0% off on average and 9% at worst, and its changes between defects in one host were 8% off, with the right sign in 269 of the 270 that were over 3%. HSE06 was about 2% off, and PBEsol and RPBE 3 to 4% too low. Over both H and heavier atoms, 45 isotope shifts were 4.6% off. Most of the measured lines were read in abstracts, reviews and tables, and no mode in a gap of the host's bands was among them.", "known_error": "In 95 defects in oxides, nitrides and other crystals with wide gaps, a cell of about twice this size changed local modes by 0.5% on average and 2.6% at most, but for one that relaxed otherwise. A 2×2×2 k-mesh changed those of about 120 defects by 0.2% on average and 3% at most. Harder PAW files at 950 eV changed 115 defects' modes by 0.5% on average and 7% at most. Moving every atom changed three defects' by at most 0.2%. A mode near a band's edge can count as local in one cell and not in another, and one can be missed if it's weakly localised, above all in a gap, or if it lies mostly on a displaced neighbour. Under 1,000 cm⁻¹ HSE06's values, which come from its forces, are now and then rough. ", "definitions": "A local mode here lies outside the perfect crystal's phonon bands (over 1% above their top, or in a gap and 2.5% clear of them), and has at least 30% of its kinetic energy on the light atoms and their neighbours. The defect's other atoms may have modes of their own, which are given apart, and only where they were calculated and lie over 2% above the bands. The point group is that of the atoms within about 3 Å of the defect, to 0.05 Å. Modes that it makes degenerate are given as one, at their mean, since the cell's shape and its k-points can split them, and can lower the point group too. Wavenumbers are harmonic unless they're called anharmonic, and are for each element's commonest isotope. Whether a mode shows in infrared absorption or Raman scattering isn't calculated. A light atom's force constants and own wavenumbers are with every other atom held, along its three principal axes, and aren't lines of a spectrum. Its quartiles are those of the wavenumbers among which its kinetic energy along that axis is shared once all atoms move. Inside the host's bands these are rough, since they rest mostly on the perfect crystal's force constants, and are no sharp lines. A small v is a vacancy.", "notes": ["In the run with a net spin of 2 μB the energy stopped changing before the density was self-consistent, so that energy is rough."], "structure_in_r²SCAN": {"shape": "One N lies on a 4-fold site of O, with 4 Hf at 2.10 to 2.17 Å and 4 O at 2.57 to 2.70 Å.", "point_group": "C1", "atoms_Å": {"N#1": "0.000 0.000 0.000", "Hf#2": "0.626 1.436 1.400", "Hf#3": "-1.528 -1.093 0.978", "Hf#4": "1.044 -1.503 -1.137", "Hf#5": "-1.096 1.011 -1.576", "O#6": "-2.361 -0.462 -0.904", "O#7": "-0.503 2.568 -0.206"}, "largest_force_left_eV/Å": 0.007}, "electrons_in_r²SCAN": {"net_spin_μB": 0, "least_gap_within_one_spin_at_the_k_point_eV": 4.46, "energies_of_other_net_spins_above_it_unrelaxed_eV": {"2 μB": 4.6}}, "top_of_the_host's_phonon_bands_in_r²SCAN": "820 cm⁻¹, from the force constants of a perfect cell of 144 sites. Those lack the long-range field of the longest longitudinal optical waves, which may lie higher, or in a gap. Without that field a gap among the optical bands can also close, and a mode in it then isn't listed.", "local_modes": "In r²SCAN none was found about N#1, whose motion is shared among the host's own modes, or only weakly localised.", "light_atoms_in_r²SCAN": [{"atom": "N#1", "neighbours_Å": {"Hf#2": 2.101, "Hf#3": 2.118, "Hf#4": 2.154, "Hf#5": 2.17, "O#6": 2.569, "O#7": 2.625}, "principal_axes": [{"axis": "0.12 0.70 0.71", "force_constant_eV/Å²": 23.6, "own_wavenumber_cm⁻¹": 677, "quartiles_cm⁻¹": [610, 690, 780]}, {"axis": "0.50 0.57 -0.65", "force_constant_eV/Å²": 18.1, "own_wavenumber_cm⁻¹": 593, "quartiles_cm⁻¹": [510, 600, 660]}, {"axis": "0.86 -0.43 0.28", "force_constant_eV/Å²": 15.7, "own_wavenumber_cm⁻¹": 553, "quartiles_cm⁻¹": [460, 540, 610]}]}], "own_wavenumber_of_N#1_along_its_stiffest_axis": {"by_method_cm⁻¹": {"r²SCAN": 677, "HSE06": 672, "PBEsol": 660, "RPBE": 680}, "methods'_range_as_%_of_their_mean": 3.1}, "bonds_by_method_Å": {"mean from N#1 to Hf#2, Hf#3, Hf#4 and Hf#5": {"r²SCAN": 2.136, "HSE06": 2.134, "PBEsol": 2.135, "RPBE": 2.134}}, "host_crystal": {"primitive_cell_Å": ["5.1136 0.0000 -0.0068", "0.0000 5.1816 0.0000", "-0.8647 0.0000 5.2237"], "supercell_matrices": {"96 sites": [[0, 0, -2], [2, 0, 1], [-1, -2, 0]]}}, "run_times": ["r²SCAN relaxation, force constants and local modes, in VASP, in the small cell (96 atoms): 2,976 s on 16 vCPUs (AMD EPYC).", "HSE06 relaxation and displacements, in VASP, in the small cell (96 atoms): 2,793 s on 32 vCPUs (AMD EPYC).", "PBEsol relaxation and displacements, in VASP, in the small cell (96 atoms): 921 s on 16 vCPUs (AMD EPYC).", "RPBE relaxation and displacements, in VASP, in the small cell (96 atoms): 669 s on 16 vCPUs (AMD EPYC).", "r²SCAN single point at another spin, in VASP, in the small cell (96 atoms): 236 s on 32 vCPUs (AMD EPYC)."]}